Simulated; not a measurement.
{"formula": "La5Y3O12", "space_group": "I2_12_12_1", "property": "lattice thermal conductivity", "of": {"temperature_K": 300}, "method": {"name": "the phonons' Boltzmann equation with three-phonon, four-phonon and isotope scattering, and wave-like tunnelling between branches, on forces from r²SCAN", "program": "The DFT code, phono3py 4.13 and FourPhonon 1.3, with our own scripts for the force constants", "known_error": "In our test of r²SCAN near 300 K on 44 crystals that are bonded in three dimensions, it lay typically 13% above single crystals' measured values and 50% above polycrystals', and one in ten was off by a factor of 2."}, "notes": ["La and Y are ordered here on sites with like surroundings, over which a real sample may mix them at random. The conductivity is the ordered model's. Scattering by disorder is left out, so the disordered alloy's may be several times lower, above all where it mixes unlike masses.", "The conductivity is a mean over directions, for the perfect lattice as it is at 0 K, whether or not that survives to this temperature.", "The force constants were fitted to the forces in 70 randomly displaced supercells, with Born charges found by perturbation theory with r²SCAN.", "The strongest bonds set the cubic forces' share, which says little of a loosely held atom.", "The carriers' medians are weighted by the heat that each mode carries, and that of the free path needn't be the product of the other two. These medians follow whichever modes still carry the heat, so more scattering can raise them.", "Branches are counted from the lowest at each wavevector.", "The phonons' mesh has 250 wavevectors, and a listed mode's share of the heat is that of all its equivalent wavevectors together. The modes nearest Γ also stand for the longer waves that the mesh misses, so their shares, and those of the lowest frequencies, depend on the mesh.", "Tunnelling between branches is in the conductivity, and is left out of the shares of the heat and of the medians.", "An element's sites are numbered in the order in which the structure lists them.", "Wavevectors q are in the reciprocal axes of the conventional cell.", "The remaining notes are on the crystal's structure and ground state.", "The gap in r²SCAN is typically 20 to 30% too narrow, by our tests."], "values": {"conductivity_W_per_m_K": 5.6, "conductivity_by_axis_W_per_m_K": {"a": 5.6, "b": 5.6, "c": 5.5}, "isotopically_pure_conductivity_W_per_m_K": 5.6, "conductivity_in_100_nm_grains_W_per_m_K": 3.1, "conductivity_by_axis_within_one_100_nm_grain_W_per_m_K": {"a": 3.1, "b": 3.1, "c": 3.0}, "frequency_below_which_heat_is_carried_in_100_nm_grains_cm-1": {"50%": 57, "90%": 131}, "percent_of_heat_by_the_lowest_three_branches_in_100_nm_grains": 66, "lattice_thermal_diffusivity_mm2_per_s": 2.7, "isochoric_heat_capacity_MJ_per_m3_K": 2.06, "heat_carriers": {"median_free_path_nm": 98, "median_speed_km_per_s": 2.8, "median_lifetime_ps": 27, "percent_of_heat_capacity_that_carries_half_the_heat": 0.39}, "frequency_below_which_heat_is_carried_cm-1": {"50%": 42, "90%": 97}, "percent_of_heat_by_frequency_cm-1": {"0 to 40": 41, "40 to 60": 30, "60 to 80": 15, "80 to 100": 4, "100 to 120": 3, "120 to 140": 2, "over 140": 4}, "percent_of_heat_by_branch": {"1": 28, "2": 27, "3": 26, "4": 3, "5": 2, "6": 1, "7 to 120": 13}, "modes_that_carry_the_most_heat": [{"branch": 3, "at": "q = (1/5, 0, 0)", "equivalent_wavevectors": 2, "frequency_cm-1": 34, "speed_km_per_s": 5.6, "lifetime_ps": 57, "percent_of_heat": 3.2}, {"branch": 3, "at": "q = (0, 0, 1/5)", "equivalent_wavevectors": 2, "frequency_cm-1": 34, "speed_km_per_s": 5.7, "lifetime_ps": 55, "percent_of_heat": 3.1}, {"branch": 3, "at": "q = (0, 1/5, 0)", "equivalent_wavevectors": 2, "frequency_cm-1": 34, "speed_km_per_s": 5.6, "lifetime_ps": 57, "percent_of_heat": 3.1}, {"branch": 3, "at": "q = (1/5, 1/5, 1/5)", "equivalent_wavevectors": 8, "frequency_cm-1": 60, "speed_km_per_s": 5.3, "lifetime_ps": 19, "percent_of_heat": 2.9}, {"branch": 3, "at": "q = (1/5, 0, 1/5)", "equivalent_wavevectors": 4, "frequency_cm-1": 49, "speed_km_per_s": 5.5, "lifetime_ps": 28, "percent_of_heat": 2.5}, {"branch": 3, "at": "q = (1/5, 1/5, 0)", "equivalent_wavevectors": 4, "frequency_cm-1": 49, "speed_km_per_s": 5.5, "lifetime_ps": 25, "percent_of_heat": 2.3}, {"branch": 2, "at": "q = (1/5, 1/5, 1/5)", "equivalent_wavevectors": 8, "frequency_cm-1": 30, "speed_km_per_s": 2.7, "lifetime_ps": 57, "percent_of_heat": 2.3}, {"branch": 3, "at": "q = (0, 1/5, 1/5)", "equivalent_wavevectors": 4, "frequency_cm-1": 49, "speed_km_per_s": 5.5, "lifetime_ps": 26, "percent_of_heat": 2.3}], "heat_capacity_weighted_anharmonic_linewidth_percent_of_frequency": 2.1, "cubic_forces_at_classical_thermal_displacements_percent_of_harmonic": 15, "four_phonon_percent_of_heat_carrying_phonons_scattering": 2, "tunnelling_percent_of_conductivity": 10}, "structure": {"cell": {"a": 11.066, "b": 11.075, "c": 11.144}, "sites": [["La", "4a", 0.2182, 0, 0.25], ["La", "4a", 0.7222, 0, 0.25], ["La", "4b", 0.25, 0.7813, 0], ["La", "4c", 0, 0.25, 0.2144], ["La", "4c", 0, 0.25, 0.7217], ["Y", "4b", 0.25, 0.2848, 0], ["Y", "8d", 0.0003, 0.0039, 0.9976], ["O", "8d", 0.0932, 0.1317, 0.3735], ["O", "8d", 0.1038, 0.3591, 0.8761], ["O", "8d", 0.126, 0.0945, 0.6355], ["O", "8d", 0.1281, 0.4026, 0.1291], ["O", "8d", 0.1346, 0.3746, 0.5964], ["O", "8d", 0.14, 0.1333, 0.0901]], "relaxed_in": "r²SCAN", "starting_structure": "a guess, made by putting other elements into another crystal's structure, and relaxing or resizing it with learned potentials"}, "ground_state": {"method": "r²SCAN", "program": "dft", "energy_above_hull_meV_per_atom": 28, "magnetic_order": "none"}, "notes_on_the_results": {"notes": ["The conductivity would be 2% higher without four-phonon scattering, and unchanged in the relaxation-time approximation.", "Our own correction for the longest sound waves, which phono3py's mesh samples poorly, gives 15% of the conductivity.", "The grains' walls are taken to scatter every phonon. The conductivity in grains includes 0.57 W/(m K) of tunnelling, which was calculated again with the walls' scattering added to the modes' widths. The values by axis within one grain include tunnelling.", "Tunnelling isn't calculated again for the mean values without four-phonon scattering and with one isotope of each element, but is held at 0.56 W/(m K).", "By the fitted force constants, the lowest optical mode at Γ is 88 cm⁻¹, with 92% of its kinetic energy on La (55% on La1 and 15% on La4); and the lowest mode of the waves that double the cell, at q = (1/2, 0, 1/2), is 53 cm⁻¹, with 66% of its kinetic energy on La (26% on La5 and 14% on La2), 21% on Y (16% on Y2) and 14% on O. A mode can be low because its atoms are heavy, so these shares needn't show which atom is held most loosely.", "A separate calculation of its harmonic spectrum, by frozen waves, found no imaginary mode at its own wavevectors."]}, "run_times": {"this_property": ["Drawing of randomly displaced supercells: 5 s on 4 vCPUs (Intel Xeon).", "r²SCAN single point, 74 runs: from 16 s (120 atoms, 2 k-points) to 84 s (200 atoms, 4 k-points) on 16 vCPUs (AMD EPYC), summing to 50 min.", "r²SCAN DFPT permittivity and Born charges with their ground state (40 atoms, 16 k-points, further k-points of its own for the field's response): 34 s on 16 vCPUs (AMD EPYC).", "phono3py and FourPhonon, phonon Boltzmann transport with three-phonon scattering and randomly sampled four-phonon processes, after a fit of force constants to given forces (40 atoms, 250 three-phonon q-points): 18 min on 16 vCPUs (AMD EPYC).", "Together these used 18 vCPU-hours."]}}